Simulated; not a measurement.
{"series": "Adsorption of the dimethylaminosilanes on bare monoclinic HfO₂(-111)", "what_changes": "the number of amino groups", "about": "These values are gathered from the members' own records, and the series may have further members that aren't given here. A pair of members is compared in the methods that have both. The methods disagree on it if two put it in opposite orders, each by more than any stated margin, and it's otherwise too close to tell if one is within that margin. Signs are counted likewise. A percentage is null where the mean size is within the margin. Agreement between methods doesn't show that they're right.", "quantities": [{"quantity": "adsorption energy, in eV", "methods_and_checks": ["Plane-wave PAW DFT, with one adsorbate in a periodic slab's cell. A learned potential proposed the poses, r²SCAN+rVV10 relaxed the best, and the other functionals took its lowest structure, which they relaxed again on metals and left as it was elsewhere, so another form may be lower in them. Each value is for the lowest structure found in which the adsorbate stays whole, counted from the clean slab and the free adsorbate, and is negative for binding. A member that reacted in every start, or in effect in its lowest structure, is missing. Reactions weren't searched for and no barrier was calculated, so a member with no remark on a lower product may be only metastable too. Members can also differ in their cell, as each one's coverage shows, and unlike surfaces in their slab's thickness and in how fully they're ended."], "members": [{"member": "SiH4", "note": "0.8 per nm²; Si bonded to the surface's O at 1.73 Å; the search also met a lower product of a reaction, at -0.92 eV in r²SCAN+rVV10; its class is unchecked against measurements", "r²SCAN+rVV10": -0.8, "rev-vdW-DF2": -0.51, "RPBE-D3": -0.36, "HSE06-D3": -0.94, "ωB97M-V": -0.79}, {"member": "SiH3(NMe2)", "note": "0.8 per nm²; N bonded to the surface's Hf at 2.37 Å; its class is unchecked against measurements", "r²SCAN+rVV10": -1.87, "rev-vdW-DF2": -1.45, "RPBE-D3": -1.27, "HSE06-D3": -2.05, "ωB97M-V": -1.9}, {"member": "SiH2(NMe2)2", "note": "0.8 per nm²; N bonded to the surface's Hf at 2.26 Å; its class is unchecked against measurements", "r²SCAN+rVV10": -2.37, "rev-vdW-DF2": -1.9, "RPBE-D3": -1.74, "HSE06-D3": -2.46, "ωB97M-V": -2.53}, {"member": "SiH(NMe2)3", "note": "0.8 per nm²; H bonded to the surface's Hf at 1.99 Å; its class is unchecked against measurements", "r²SCAN+rVV10": -2.04, "rev-vdW-DF2": -1.56, "RPBE-D3": -1.52, "HSE06-D3": -2.24, "ωB97M-V": -2.16}], "agreement": {"margin": 0.05, "all methods": {"on_each_member's_sign": {"agree": 4, "disagree": 0}, "on_each_pair's_order": {"agree": 6, "disagree": 0}}, "rev-vdW-DF2 against r²SCAN+rVV10": {"on_each_member's_sign": {"agree": 4, "disagree": 0}, "on_each_pair's_order": {"agree": 6, "disagree": 0}, "mean_difference": 0.415, "mean_absolute_difference_as_percent_of_the_mean_size": 23.4, "mean_absolute_difference_in_changes_between_members_as_percent_of_their_mean_size": 12.7}, "RPBE-D3 against r²SCAN+rVV10": {"on_each_member's_sign": {"agree": 4, "disagree": 0}, "on_each_pair's_order": {"agree": 6, "disagree": 0}, "mean_difference": 0.548, "mean_absolute_difference_as_percent_of_the_mean_size": 30.9, "mean_absolute_difference_in_changes_between_members_as_percent_of_their_mean_size": 13.3}, "HSE06-D3 against r²SCAN+rVV10": {"on_each_member's_sign": {"agree": 4, "disagree": 0}, "on_each_pair's_order": {"agree": 6, "disagree": 0}, "mean_difference": -0.152, "mean_absolute_difference_as_percent_of_the_mean_size": 8.6, "mean_absolute_difference_in_changes_between_members_as_percent_of_their_mean_size": 7.6}, "ωB97M-V against r²SCAN+rVV10": {"on_each_member's_sign": {"agree": 4, "disagree": 0}, "on_each_pair's_order": {"agree": 6, "disagree": 0}, "mean_difference": -0.075, "mean_absolute_difference_as_percent_of_the_mean_size": 4.5, "mean_absolute_difference_in_changes_between_members_as_percent_of_their_mean_size": 12.3}}}]}